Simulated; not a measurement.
{"material": "amorphous La₅₁Si₄₉ oxide", "family": "silicate, aluminate and oxynitride glasses", "design": {"Al": 0, "Mg": 0, "Sr": 0, "La": 51, "Y": 0, "Sc": 0, "Ta": 0, "Ti": 0, "nitrogen": 0}, "nominal_atomic_percent": {"La": 18.58, "Si": 17.85, "O": 63.57}, "method": "One small cell of this glass, which a learned potential quenched from the melt. r²SCAN in the DFT code relaxed the atoms without spin, in a cell whose volume the potential had set, and HSE06 was run on the result. A gap lies between a cell's highest filled and lowest empty levels at Γ, so tail and defect states count. The formation energy is from the elements' crystals and O₂ and N₂ molecules, with no correction. The quench is many orders of magnitude faster than any real melt's, and the glass has no hydrogen or pores, so a deposited film may be denser or lighter. This composition may crystallise or unmix when it is really melted.", "check_against_measurements": "None of these values has been checked against measurements.", "atoms_in_the_cell": {"La": 16, "O": 52, "Si": 14}, "shows_crystalline_order": false, "formation_energy_ev_per_atom": -3.388, "r2scan_gap_ev": 4.399, "hse06_gap_ev": 5.634, "relaxation": {"converged": true, "steps": 8, "energy_change_ev": -0.151, "largest_force_left_ev_per_angstrom": 0.03}, "structure_from_the_learned_potential": {"cubic_cell_side_angstrom": 10.679, "positions_angstrom": {"La": [[3.14, 6.701, 3.399], [7.294, 3.95, 2.63], [6.205, 9.781, 5.995], [4.171, 10.066, 1.815], [2.104, 9.402, 7.498], [3.229, 2.409, 8.157], [6.292, 7.426, 0.549], [3.15, 3.126, 1.653], [0.805, 9.975, 3.484], [4.971, 6.342, 7.569], [7.359, 3.842, 6.481], [8.401, 1.09, 8.906], [8.701, 5.029, 9.817], [10.067, 8.573, 0.129], [0.442, 3.077, 4.306], [9.536, 6.901, 4.906]], "O": [[4.744, 8.723, 7.709], [1.231, 3.17, 6.872], [5.047, 9.515, 10.3], [6.797, 2.764, 9.363], [7.14, 5.452, 8.006], [10.047, 10.329, 7.862], [3.236, 4.276, 4.221], [8.447, 8.927, 6.165], [6.769, 10.206, 8.388], [9.329, 5.233, 3.121], [8.666, 2.66, 4.422], [9.862, 0.407, 5.306], [8.253, 7.371, 10.211], [0.696, 6.774, 3.243], [4.308, 3.604, 9.883], [3.484, 5.334, 1.413], [7.55, 1.234, 6.289], [2.091, 6.164, 10.088], [5.814, 3.452, 4.477], [5.016, 7.193, 5.103], [0.981, 4.286, 2.406], [10.383, 1.417, 2.678], [3.776, 2.105, 5.634], [2.488, 6.778, 7.498], [4.658, 6.462, 9.852], [2.24, 0.039, 5.605], [10.059, 4.777, 5.934], [6.006, 6.239, 2.765], [1.751, 0.519, 9.037], [2.754, 8.95, 3.349], [6.628, 9.426, 1.891], [0.613, 7.932, 8.883], [9.365, 0.439, 0.308], [0.293, 8.794, 5.78], [10.325, 6.159, 0.804], [0.347, 5.295, 8.386], [9.406, 3.31, 8.01], [9.037, 3.029, 0.914], [0.806, 1.973, 0.373], [2.599, 1.337, 3.376], [4.729, 0.0, 4.359], [4.325, 0.436, 8.077], [3.672, 7.758, 1.154], [4.614, 4.171, 6.677], [9.266, 8.944, 2.663], [7.678, 0.108, 3.9], [7.197, 8.22, 4.081], [5.615, 2.715, 1.278], [1.318, 10.008, 0.842], [7.349, 5.822, 5.028], [6.659, 4.816, 0.321], [3.214, 1.096, 0.432]], "Si": [[3.367, 0.79, 4.727], [9.79, 9.763, 6.399], [10.665, 4.095, 7.299], [7.755, 9.386, 3.021], [0.008, 5.605, 2.267], [4.357, 3.586, 5.164], [1.719, 0.64, 10.64], [5.822, 3.451, 10.489], [8.429, 1.153, 4.924], [9.995, 1.732, 1.122], [3.445, 6.429, 0.232], [6.33, 6.802, 4.234], [5.212, 9.934, 8.775], [1.406, 6.54, 8.665]]}}, "structure_relaxed_by_dft": {"cubic_cell_side_angstrom": 10.679, "positions_angstrom": {"La": [[3.135, 6.67, 3.356], [7.268, 3.931, 2.606], [6.197, 9.776, 5.995], [4.115, 10.029, 1.799], [2.096, 9.386, 7.559], [3.214, 2.399, 8.15], [6.273, 7.426, 0.52], [3.153, 3.12, 1.653], [0.835, 9.965, 3.507], [4.937, 6.33, 7.557], [7.329, 3.835, 6.481], [8.421, 1.102, 8.907], [8.698, 5.049, 9.801], [10.046, 8.611, 0.161], [0.384, 3.185, 4.254], [9.488, 6.929, 4.904]], "O": [[4.769, 8.734, 7.695], [1.212, 3.215, 6.872], [4.978, 9.471, 10.295], [6.858, 2.814, 9.358], [7.141, 5.472, 7.959], [10.049, 10.28, 7.885], [3.236, 4.264, 4.217], [8.441, 8.9, 6.182], [6.758, 10.224, 8.44], [9.404, 5.16, 3.133], [8.658, 2.643, 4.447], [9.847, 0.381, 5.329], [8.247, 7.393, 10.217], [0.662, 6.849, 3.254], [4.346, 3.606, 9.802], [3.662, 5.294, 1.391], [7.53, 1.197, 6.294], [2.107, 5.925, 10.066], [5.789, 3.394, 4.4], [5.025, 7.184, 5.12], [1.081, 4.397, 2.38], [10.411, 1.454, 2.682], [3.767, 2.095, 5.628], [2.479, 6.777, 7.53], [4.619, 6.527, 9.82], [2.275, 0.014, 5.626], [10.041, 4.798, 5.92], [5.958, 6.284, 2.751], [1.713, 0.483, 9.086], [2.786, 8.926, 3.385], [6.646, 9.429, 1.861], [0.709, 7.91, 9.026], [9.395, 0.467, 0.31], [0.295, 8.764, 5.819], [10.319, 6.209, 0.818], [0.287, 5.342, 8.351], [9.386, 3.336, 7.996], [9.048, 3.05, 0.923], [0.838, 2.013, 0.393], [2.638, 1.266, 3.351], [4.748, 10.669, 4.365], [4.306, 0.438, 8.118], [3.458, 7.723, 1.127], [4.687, 4.155, 6.627], [9.26, 8.954, 2.698], [7.665, 0.117, 3.898], [7.184, 8.228, 4.079], [5.629, 2.749, 1.241], [1.345, 10.064, 0.943], [7.336, 5.797, 4.962], [6.664, 4.855, 0.3], [3.245, 1.112, 0.414]], "Si": [[3.385, 0.768, 4.728], [9.791, 9.734, 6.417], [10.635, 4.117, 7.286], [7.742, 9.401, 3.016], [0.031, 5.658, 2.267], [4.362, 3.56, 5.133], [1.734, 0.656, 0.006], [5.843, 3.478, 10.454], [8.425, 1.132, 4.942], [10.013, 1.762, 1.127], [3.427, 6.376, 0.215], [6.314, 6.811, 4.223], [5.202, 9.927, 8.791], [1.418, 6.496, 8.708]]}}, "run_times": ["a learned potential's quench at 7 K/ps in LAMMPS, 4 melts to a run, 4 runs (398 atoms): 3,168 to 4,231 s each on 4 vCPUs (AMD EPYC).", "a learned potential's quench of 6 small cells in LAMMPS (77 atoms): 256 s on 4 vCPUs (AMD EPYC).", "r²SCAN relaxation, 6 runs (77 to 82 atoms): 21 to 75 s each on 16 vCPUs (AMD EPYC).", "r²SCAN single point, 6 runs (77 to 82 atoms): 5 to 14 s each on 16 vCPUs (AMD EPYC).", "HSE06 single point, 6 runs (77 to 82 atoms): 13 to 25 s each on 16 vCPUs (AMD EPYC)."]}